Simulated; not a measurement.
{"material": "amorphous Si₉₄Ta₆ oxide", "family": "silicate, aluminate and oxynitride glasses", "design": {"Al": 0, "Mg": 0, "Sr": 0, "La": 0, "Y": 0, "Sc": 0, "Ta": 6, "Ti": 0, "nitrogen": 0}, "nominal_atomic_percent": {"Si": 31.02, "Ta": 1.98, "O": 67.0}, "method": "One small cell of this glass, which a learned potential quenched from the melt. r²SCAN in the DFT code relaxed the atoms without spin, in a cell whose volume the potential had set, and HSE06 was run on the result. A gap lies between a cell's highest filled and lowest empty levels at Γ, so tail and defect states count. The formation energy is from the elements' crystals and O₂ and N₂ molecules, with no correction. The quench is many orders of magnitude faster than any real melt's, and the glass has no hydrogen or pores, so a deposited film may be denser or lighter. This composition may crystallise or unmix when it is really melted.", "check_against_measurements": "None of these values has been checked against measurements.", "atoms_in_the_cell": {"O": 55, "Si": 25, "Ta": 2}, "shows_crystalline_order": false, "formation_energy_ev_per_atom": -2.91, "r2scan_gap_ev": 4.578, "hse06_gap_ev": 5.789, "relaxation": {"converged": true, "steps": 8, "energy_change_ev": -0.081, "largest_force_left_ev_per_angstrom": 0.042}, "structure_from_the_learned_potential": {"cubic_cell_side_angstrom": 10.826, "positions_angstrom": {"O": [[6.893, 4.845, 3.73], [0.779, 6.117, 0.833], [0.255, 1.886, 8.394], [7.46, 2.039, 0.024], [7.469, 9.205, 9.267], [7.045, 0.209, 6.694], [3.279, 7.023, 0.749], [5.021, 0.555, 4.993], [2.725, 10.492, 4.097], [2.328, 2.546, 9.779], [2.704, 9.478, 0.118], [4.714, 2.418, 0.057], [0.381, 4.34, 9.131], [8.526, 4.325, 8.621], [4.108, 8.173, 4.904], [9.319, 10.783, 8.488], [0.565, 0.082, 10.271], [0.537, 9.263, 4.575], [1.999, 3.521, 7.237], [6.837, 2.389, 4.797], [7.022, 8.075, 7.054], [0.422, 2.349, 5.49], [7.417, 10.808, 4.135], [2.772, 2.648, 1.75], [9.172, 7.267, 1.461], [1.906, 7.891, 6.562], [7.303, 9.201, 1.072], [7.743, 3.12, 2.217], [4.408, 8.84, 2.187], [9.875, 0.921, 3.755], [0.513, 3.031, 2.962], [4.787, 6.432, 3.231], [4.466, 7.353, 7.34], [0.869, 10.291, 7.647], [6.192, 2.91, 8.808], [7.187, 7.443, 3.21], [9.316, 9.987, 5.724], [6.274, 5.61, 8.153], [6.95, 4.573, 10.681], [9.705, 6.298, 9.931], [2.276, 7.957, 3.177], [2.806, 1.374, 6.116], [9.715, 8.255, 7.402], [3.604, 9.868, 6.645], [0.192, 8.479, 0.007], [9.094, 9.266, 3.058], [5.933, 0.23, 10.115], [1.049, 10.039, 2.022], [2.599, 3.403, 4.485], [2.316, 5.095, 2.554], [5.164, 8.621, 10.512], [3.054, 4.646, 0.11], [9.421, 3.886, 0.242], [6.104, 6.302, 5.539], [9.146, 3.442, 4.358]], "Si": [[2.339, 5.754, 1.06], [1.97, 2.705, 5.828], [0.019, 0.352, 8.764], [3.895, 8.51, 0.654], [1.647, 9.465, 3.418], [7.62, 3.429, 3.807], [6.579, 0.821, 5.234], [3.506, 8.264, 6.414], [6.931, 4.384, 9.011], [5.998, 6.816, 7.061], [8.996, 10.432, 4.162], [10.36, 7.056, 0.378], [7.904, 3.457, 0.66], [2.066, 3.534, 2.938], [10.38, 2.421, 4.125], [9.732, 4.698, 9.664], [1.284, 3.09, 8.651], [3.908, 7.798, 3.351], [6.027, 1.856, 10.101], [3.228, 3.032, 0.217], [1.125, 9.741, 0.411], [6.502, 9.553, 10.497], [3.549, 0.139, 5.436], [8.129, 8.302, 2.172], [6.267, 6.296, 3.937]], "Ta": [[0.297, 8.974, 6.465], [8.113, 9.591, 7.513]]}}, "structure_relaxed_by_dft": {"cubic_cell_side_angstrom": 10.826, "positions_angstrom": {"O": [[6.911, 4.852, 3.731], [0.763, 6.126, 0.848], [0.256, 1.878, 8.382], [7.461, 2.031, 0.013], [7.415, 9.279, 9.259], [7.069, 0.2, 6.688], [3.284, 7.008, 0.829], [5.023, 0.568, 5.013], [2.718, 10.499, 4.144], [2.341, 2.542, 9.744], [2.713, 9.439, 0.118], [4.714, 2.479, 0.05], [0.381, 4.328, 9.15], [8.529, 4.32, 8.624], [4.193, 8.241, 4.909], [9.335, 10.77, 8.49], [0.631, 0.067, 10.239], [0.497, 9.265, 4.528], [1.967, 3.535, 7.215], [6.847, 2.384, 4.796], [7.039, 8.07, 7.073], [0.423, 2.325, 5.479], [7.41, 10.787, 4.138], [2.739, 2.637, 1.714], [9.136, 7.266, 1.439], [1.936, 7.917, 6.507], [7.279, 9.213, 1.069], [7.727, 3.115, 2.215], [4.44, 8.849, 2.191], [9.842, 0.919, 3.775], [0.503, 3.005, 2.958], [4.787, 6.443, 3.26], [4.481, 7.354, 7.334], [0.852, 10.302, 7.576], [6.189, 2.897, 8.794], [7.183, 7.451, 3.208], [9.308, 9.937, 5.719], [6.28, 5.594, 8.143], [6.947, 4.551, 10.667], [9.709, 6.298, 9.93], [2.313, 7.98, 3.221], [2.811, 1.381, 6.158], [9.738, 8.264, 7.418], [3.626, 9.876, 6.684], [0.173, 8.493, 0.032], [9.079, 9.28, 3.028], [5.859, 0.255, 10.172], [1.089, 10.045, 2.023], [2.603, 3.349, 4.462], [2.289, 5.061, 2.551], [5.158, 8.607, 10.511], [2.996, 4.653, 0.088], [9.416, 3.885, 0.246], [6.133, 6.314, 5.546], [9.149, 3.444, 4.352]], "Si": [[2.317, 5.745, 1.072], [1.963, 2.694, 5.82], [0.038, 0.339, 8.748], [3.902, 8.492, 0.679], [1.66, 9.475, 3.435], [7.624, 3.425, 3.803], [6.589, 0.819, 5.228], [3.541, 8.283, 6.402], [6.93, 4.368, 9.005], [6.013, 6.813, 7.071], [8.986, 10.419, 4.165], [10.348, 7.06, 0.381], [7.903, 3.446, 0.655], [2.052, 3.501, 2.926], [10.372, 2.411, 4.125], [9.726, 4.695, 9.67], [1.284, 3.091, 8.636], [3.941, 7.83, 3.372], [6.019, 1.874, 10.113], [3.212, 3.047, 0.197], [1.144, 9.727, 0.417], [6.466, 9.583, 10.509], [3.555, 0.142, 5.476], [8.11, 8.31, 2.161], [6.275, 6.3, 3.94]], "Ta": [[0.297, 8.96, 6.431], [8.125, 9.592, 7.514]]}}, "run_times": ["a learned potential's quench at 7 K/ps in LAMMPS, 4 melts to a run, 4 runs (400 atoms): 2,537 to 4,222 s each on 4 vCPUs (AMD EPYC).", "a learned potential's quench of 6 small cells in LAMMPS (79 atoms): 173 s on 4 vCPUs (AMD EPYC).", "r²SCAN relaxation, 6 runs (79 to 82 atoms): 18 to 71 s each on 16 vCPUs (AMD EPYC, Intel Xeon).", "r²SCAN single point, 6 runs (79 to 82 atoms): 4 to 13 s each on 16 vCPUs (AMD EPYC, Intel Xeon).", "HSE06 single point, 6 runs (79 to 82 atoms): 14 to 21 s each on 16 vCPUs (AMD EPYC)."]}